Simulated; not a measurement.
{"material": "Fm-3m Ir(111) on P3₁21 GeO₂(10-11)", "family": "metals on semiconductors and insulators", "design": {"substrate": "GeO2 P3_121", "film": "Ir", "fit": 1}, "method": "One abrupt interface between two stoichiometric slabs in vacuum, at 0 K, with the film strained to the substrate. Indices are on the axes of each space group's standard setting. Each crystal was relaxed beforehand in r²SCAN+rVV10 in VASP. The learned potential PET-MAD ranked its faces and endings, and with D3 chose the arrangement, and but for magnetic metals and some other magnets set the film's thinning and inner displacements and each slab's far face, which DFT holds as they are. r²SCAN+rVV10 in our DFT code (PAW, 480 eV, dipole correction) relaxed up to 6 Å on each side of the interface, and the same atoms of each slab alone, for up to three pairs of endings. The values are those of the pair with the highest work of separation less the cost of its two cuts, which is the potential's less what the bare slabs gain in DFT. That pair's bare substrate is then looked up in a table, made once beforehand, of the slabs that this library's calculations relaxed for the same cut of that face. The lowest in the same cell and on the same k-mesh is taken, unless one on another mesh, or in a smaller cell that tiles this one, is clearly lower. Any with more paired anions is passed over. The table's slab is run as it stands, in this cell and on this k-mesh, and here it's 0.78 J/m² lower than the search's own. So the work of separation, the substrate's bare levels and the dipole are that slab's. The bare film is the search's own, and may not be its lowest. The field that carries the joined cell's band edges to the interface is still fitted with the search's own slab. Band edges are those of the unstrained bulk crystals in HSE06, plus any spin–orbit shift, lined up by the atoms' potentials in each slab's middle, and followed to the interface along any field there. The spin–orbit shifts of GeO₂ are from r²SCAN in VASP.", "check_against_measurements": {"summary": "The barriers were compared with published measurements on 249 pairs, whatever face was measured and with a pair's two barriers related by its measured gap, and were 0.45 eV off for electrons and 0.53 for holes (root mean square), with the largest misses on wide gaps. Their differences between two substrates under one metal beat predicting none, though for electrons only narrowly without the gaps of over 5 eV, but those between two metals on one substrate didn't: they were 0.44 eV off against 0.38, though 70% of those measured at 0.2 eV or more had the right sign. The works were compared with those of 62 pairs, mostly from liquid drops on ceramics or glass and then raised by 28% (the median by which the solid metals' calculated surface energies exceed their liquids' measured surface tensions), and were 0.76 J/m² too high on average, most of all on nitrides, SiC and diamond, and their differences were worse than predicting none (1.04 against 0.54 J/m²). The dipole is unchecked. Where two metals' barriers were calculated to differ by 0.65 eV or more, the measured difference was typically a third of that, so a ranking of metals is the calculation's, and may not hold in real contacts. The 25 electron barriers that were calculated at 0.6 eV or less, with 1.5 eV or more for holes, were 0.5 eV too low on average. About a fifth of the library was added after this comparison: most of its magnets, ordered alloys and semimetals, every crystal of over 24 atoms, and those with Pr, Nd or a noble gas. Eleven electron barriers with those metals, seven of them Cr's, were then 0.77 eV off, or 0.43 without Cr on BN, which was 2.2 eV too low. Three more were stopped unfinished.", "properties": {"electron barrier": {"bar": "missed, with an error in a change of substrate of 0.63 eV, against a bar of 0.40 and 1.31 for predicting no change", "least_change_taken_as_resolved": "0.65 eV"}, "hole barrier": {"bar": "missed, with an error in a change of substrate of 0.80 eV, against a bar of 0.40 and 1.71 for predicting no change", "least_change_taken_as_resolved": "0.8 eV"}}, "failed": {"a barrier's change between two metals on one substrate": "an error of 0.44 eV, against a bar of 0.40 and 0.38 for predicting no change", "work of separation": "an error in a change of 1.04 J/m², against a bar of 0.45 and 0.54 for predicting no change"}}, "known_limit": "Against measurements of liquid metals on crystals with a gap, this method's works of separation did worse than predicting no change. They are those of ideal, clean faces, and can be many times the measured ones, above all on diamond, SiC and nitrides.", "warnings": ["Nothing tests how far the two crystals would react in time, or whether this interface could be grown. Other faces, endings or oxygen contents can give very different values."], "caution": "Some of these results are doubtful; see the notes after them.", "substrate": {"formula": "GeO2", "space_group": "P3_121", "lattice_lengths_A": [4.927, 4.927, 5.651], "face": "(10-11)", "cells_in_the_ending": 1, "outer_planes_before_relaxing": "O, GeO at 0.9 Å, GeO₂ at 1.3 Å, GeO at 1.8 Å", "on_the_relaxed_bare_face": "each element's outermost atom lies at a depth of 0.0 Å for O and 1.1 Å for Ge", "hse06_gap_eV": 5.43, "r2scan_rvv10_gap_without_spin_orbit_coupling_eV": 4.14, "spin_orbit_coupling_included": true, "bare_ionisation_energy_eV": 9.53, "bare_electron_affinity_eV": 4.1}, "film": {"formula": "Ir", "space_group": "Fm-3m", "lattice_lengths_A": [3.833, 3.833, 3.833], "face": "(111)", "cells_in_the_ending": 1, "outer_planes_before_relaxing": "Ir, Ir at 2.2 Å", "note": "The lattice lengths are the unstrained crystal's, and the bare levels the strained film's.", "bare_work_function_eV": 5.52}, "fit": "5 cells of Ir(111) on 1 of GeO₂(10-11), with [1-21] along [1-210], in 34.9 Å² and 84 atoms; the film is strained by +5.0% and +4.5% in the plane and −2.1% along its normal", "values": {"electron_barrier_eV": 1.15, "hole_barrier_eV": 4.28, "work_of_separation_J_per_m2": 1.93, "shortest_distance_across_A": 1.98, "interface_dipole_eV": 0.27}, "standard_errors": {"electron_barrier_eV": 0.05, "hole_barrier_eV": 0.05, "interface_dipole_eV": 0.05}, "definitions": {"electron_barrier_eV": "The substrate's conduction edge less the Fermi level.", "hole_barrier_eV": "The Fermi level less the substrate's valence edge.", "work_of_separation_J_per_m2": "The energy to part the interface into two relaxed slabs, with the film still strained.", "shortest_distance_across_A": "The shortest distance between an atom of the substrate and one of the film.", "interface_dipole_eV": "How far joining raises the film's levels against the substrate's, from where a common vacuum level puts them.", "standard_errors": "Rough allowances for tied endings, a field in a slab, charge in r²SCAN's bands or a semimetal's gap on the k-mesh. They aren't statistical, and leave out the method's own error."}, "search": ["the learned potential PET-MAD, with D3's dispersion, relaxed 32 placings, and has a work of separation of 2.50 J/m² for this one, against its own bare slabs", "GeO₂ ends, before relaxing and in one cell of its face, in O, GeO at 0.9 Å, GeO₂ at 1.3 Å, GeO at 1.8 Å"], "other_endings": [], "bonding": "shortest distance across 1.98 Å (Ir–O, the film's atom first); contacts within 1.17 times their covalent radii and 0.7 Å of both atoms' shortest: Ir–O 5.7 per nm² at 1.98–2.21 Å, Ir–Ge 8.6 per nm² at 2.36–3.01 Å", "structure": {"cell_A": [[4.927, 0.0, 0.0], [-2.464, 7.081, 0.0], [0.0, 0.0, 46.08]], "symbols": "O O Ge O Ge O Ge O O O O Ge O Ge O Ge O O O O Ge O Ge O Ge O O O O Ge O Ge O Ge O O O O Ge O Ge O Ge O O O O Ge O Ge O Ge O O Ir Ir Ir Ir Ir Ir Ir Ir Ir Ir Ir Ir Ir Ir Ir Ir Ir Ir Ir Ir Ir Ir Ir Ir Ir Ir Ir Ir Ir Ir", "substrate_atoms": 54, "positions_from_the_learned_potential_A": [[1.52, 1.93, 7.11], [-0.45, 4.03, 7.81], [1.49, 7.06, 9.2], [2.32, 5.78, 8.4], [0.6, 2.66, 8.26], [-0.18, 6.81, 8.95], [-1.0, 5.26, 8.85], [-0.54, 1.62, 9.26], [1.4, 3.35, 9.74], [-1.03, 4.8, 10.56], [1.8, 6.72, 11.16], [1.16, 2.75, 11.33], [2.0, 1.22, 11.63], [2.81, 5.28, 11.8], [-0.42, 2.46, 12.02], [3.62, 1.0, 12.22], [1.73, 4.05, 12.37], [-1.17, 5.78, 13.15], [3.76, 0.46, 13.86], [1.73, 2.19, 14.65], [-1.36, 5.3, 14.83], [-0.56, 3.77, 15.12], [2.73, 0.87, 15.21], [1.91, 5.05, 15.31], [1.1, 3.52, 15.6], [-0.74, 6.62, 15.77], [3.76, 1.27, 16.56], [1.3, 3.04, 17.27], [-0.74, 4.77, 18.06], [3.56, 0.79, 18.23], [1.91, 6.34, 18.52], [0.26, 3.44, 18.62], [1.91, 0.54, 18.71], [-1.36, 6.09, 19.0], [4.19, 2.12, 19.18], [1.3, 3.85, 19.96], [-1.17, 5.61, 20.68], [4.23, 0.23, 21.35], [1.08, 3.36, 21.62], [1.88, 1.83, 21.86], [2.71, 5.99, 22.02], [-0.57, 3.09, 22.13], [3.55, 1.55, 22.26], [1.68, 4.7, 22.57], [-1.24, 6.37, 23.44], [3.64, 0.91, 23.88], [1.95, 2.98, 24.83], [-1.26, 5.99, 25.13], [-0.37, 4.55, 25.56], [2.94, 1.62, 25.3], [2.08, 5.74, 25.87], [1.28, 4.06, 26.09], [1.9, 0.32, 26.02], [-0.59, 1.85, 26.29], [3.5, 0.38, 38.97], [0.21, 6.04, 36.88], [1.85, 6.04, 34.72], [3.51, 0.35, 32.53], [0.24, 6.06, 30.35], [1.89, 6.05, 28.23], [3.5, 3.21, 38.97], [2.67, 1.79, 36.88], [-0.61, 1.79, 34.72], [3.48, 3.21, 32.51], [2.66, 1.78, 30.35], [4.28, 1.79, 28.26], [1.04, 1.79, 38.97], [0.21, 0.38, 36.88], [1.85, 0.38, 34.72], [1.02, 1.79, 32.52], [0.21, 0.39, 30.34], [1.84, 0.37, 28.22], [-1.43, 6.04, 38.97], [2.67, 4.63, 36.88], [-0.61, 4.63, 34.72], [-1.41, 6.04, 32.52], [2.68, 4.64, 30.39], [-0.63, 4.65, 28.28], [1.04, 4.62, 38.97], [0.21, 3.21, 36.88], [1.85, 3.21, 34.72], [1.04, 4.63, 32.51], [0.18, 3.17, 30.38], [1.82, 3.25, 28.27]], "relaxed_positions_A": [[1.52, 1.93, 7.11], [-0.45, 4.03, 7.81], [1.49, 7.06, 9.2], [2.32, 5.78, 8.4], [0.6, 2.66, 8.26], [-0.18, 6.81, 8.95], [-1.0, 5.26, 8.85], [-0.54, 1.62, 9.26], [1.4, 3.35, 9.74], [-1.03, 4.8, 10.56], [1.8, 6.72, 11.16], [1.16, 2.75, 11.33], [2.0, 1.22, 11.63], [2.81, 5.28, 11.8], [-0.42, 2.46, 12.02], [3.62, 1.0, 12.22], [1.73, 4.05, 12.37], [-1.17, 5.78, 13.15], [3.76, 0.46, 13.86], [1.73, 2.19, 14.65], [-1.36, 5.3, 14.83], [-0.56, 3.77, 15.12], [2.73, 0.87, 15.21], [1.91, 5.05, 15.31], [1.1, 3.52, 15.6], [-0.74, 6.62, 15.77], [3.76, 1.27, 16.56], [1.3, 3.04, 17.27], [-0.74, 4.77, 18.06], [3.56, 0.79, 18.23], [1.91, 6.34, 18.52], [0.26, 3.44, 18.62], [1.91, 0.54, 18.71], [-1.36, 6.09, 19.0], [4.19, 2.12, 19.18], [1.3, 3.85, 19.96], [-1.17, 5.61, 20.68], [4.26, 0.24, 21.35], [1.09, 3.36, 21.63], [1.9, 1.82, 21.81], [2.73, 6.0, 22.04], [-0.56, 3.09, 22.12], [3.55, 1.54, 22.27], [1.68, 4.7, 22.56], [-1.18, 6.32, 23.43], [3.64, 0.9, 23.87], [1.95, 2.98, 24.75], [-1.25, 5.99, 25.15], [-0.38, 4.56, 25.71], [2.94, 1.62, 25.3], [2.05, 5.73, 25.79], [1.33, 4.03, 26.08], [1.88, 0.33, 25.99], [-0.58, 1.84, 26.26], [3.48, 0.38, 38.91], [0.19, 6.04, 36.82], [1.83, 6.04, 34.65], [3.49, 0.35, 32.49], [0.2, 6.06, 30.3], [1.88, 6.07, 28.21], [3.48, 3.21, 38.91], [2.65, 1.8, 36.82], [-0.63, 1.8, 34.65], [3.46, 3.23, 32.48], [2.66, 1.79, 30.32], [4.29, 1.82, 28.24], [1.02, 1.79, 38.91], [0.19, 0.38, 36.82], [1.83, 0.38, 34.65], [1.0, 1.81, 32.48], [0.2, 0.41, 30.3], [1.84, 0.38, 28.21], [-1.45, 6.04, 38.91], [2.65, 4.63, 36.82], [-0.63, 4.63, 34.65], [-1.43, 6.06, 32.49], [2.68, 4.66, 30.34], [-0.64, 4.65, 28.23], [1.02, 4.63, 38.91], [0.19, 3.21, 36.82], [1.83, 3.21, 34.65], [1.03, 4.63, 32.48], [0.14, 3.2, 30.34], [1.81, 3.26, 28.25]], "largest_force_eV_per_A": 0.058}, "notes_on_the_results": {"warnings": ["The slab of GeO₂ carries a field, by which its levels are put 0.36 eV higher at the interface than in its middle. The values are less sure for that.", "Alone, the slab of GeO₂ has states deep in its gap, as a face that isn't fully reconstructed does. Its bare levels, the dipole and the work may therefore be far from a real surface's, and so may the line-up where the crystals hardly bond.", "Alone, the slab of GeO₂ has rearranged, moving an atom of O by 2.0 Å. Its bare levels are that slab's, and the work is measured against it.", "The method joins the film to the table's slab again only where under 0.5 J/m² of work is left, so this joined cell is the search's own, and may not be the lowest. A lower one would have a higher work, and could have another line-up and dipole.", "The comparison with measurements had each search's own bare slabs and joined cell, so it doesn't test a work that is found this way."]}, "run_times": ["structure search with the learned potential PET-MAD and D3 (84 atoms): 223 s on 16 vCPUs (AMD EPYC).", "r²SCAN+rVV10 potentials and edges of a bulk crystal in our DFT code (9 atoms): 4 s on 16 vCPUs (AMD EPYC).", "HSE06 band edges of a bulk crystal in our DFT code (9 atoms): 9 s on 16 vCPUs (AMD EPYC).", "r²SCAN+rVV10 relaxation of a slab in our DFT code, 3 runs (30 to 84 atoms): 80 to 203 s each on 16 vCPUs (AMD EPYC, Intel Xeon).", "r²SCAN+rVV10 single point of a slab in our DFT code, 3 runs (30 to 84 atoms): 55 to 1,104 s each on 16 vCPUs (AMD EPYC, Intel Xeon).", "r²SCAN+rVV10 single point of the table's slab in our DFT code (54 atoms): 61 s on 16 vCPUs (Intel Xeon).", "HSE06 band edges of GeO₂, at listed points and over the zone, in our DFT code (9 atoms): 12 s on 16 vCPUs (Intel Xeon)."]}